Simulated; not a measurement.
{"series": "Paramagnetic pairs with Y on a site of Hf in hafnon, HfSiO₄, at the charge -1", "what_changes": "its partner (a small v is a vacancy)", "about": "These values are gathered from the members' own records, and the series may have further members that aren't given here. A pair of members is compared in the methods that have both. The methods disagree on it if two put it in opposite orders, each by more than any stated margin, and it's otherwise too close to tell if one is within that margin. Signs are counted likewise. A percentage is null where the mean size is within the margin. Agreement between methods doesn't show that they're right.", "quantities": [{"quantity": "the principal hyperfine coupling of ¹⁷⁷Hf, for the shell and along the axis where it's largest in HSE06, in MHz", "methods_and_checks": ["These are calculated by DFT in VASP, in HSE06, a dielectric-dependent PBE0, r²SCAN and PBEsol, all at HSE06's static structure, with no spin–orbit coupling. Even in the hybrids, a small isotropic part can be off by tens of per cent or more for that reason, as each record's tests on radicals show. Each cell has one k-point. For the same spin density a coupling goes as 1/S. Against measured couplings, HSE06's median error in size was 7% for nuclei other than transition-metal guests' own, which passed our check, and 39% for those, which missed it: d³ and d⁵ ions were too small, and the d⁷ and d⁸ ions of Co, Ni and Cu too large."], "members": [{"member": "Al_Si, S = 1/2", "HSE06": -14.6, "DD-PBE0": -14.6, "r²SCAN": -13.9, "PBEsol": -11.1}, {"member": "B_Si, S = 1/2", "HSE06": -43.4, "DD-PBE0": -44.9, "r²SCAN": -34.5, "PBEsol": -25.7}, {"member": "F_O, S = 1/2", "note": "never the lowest charge", "HSE06": 16.6, "DD-PBE0": 16.7, "r²SCAN": 14.5, "PBEsol": 16.9}, {"member": "H_i, S = 1/2", "note": "never the lowest charge", "HSE06": 22.6, "DD-PBE0": 22.5, "r²SCAN": 23.1, "PBEsol": 25.7}, {"member": "La_Hf, S = 1/2", "HSE06": 6.54, "DD-PBE0": 7.2, "r²SCAN": 5.21, "PBEsol": 5.81}, {"member": "P_Si, S = 1/2", "note": "never the lowest charge", "HSE06": -7.36, "DD-PBE0": -7.36, "r²SCAN": -8.66, "PBEsol": -6.26}, {"member": "Y_Hf, S = 1/2", "HSE06": -2.79, "DD-PBE0": -2.74, "r²SCAN": -2.62, "PBEsol": -2.26}], "agreement": {"margin": 1.0, "all methods": {"on_each_member's_sign": {"agree": 7, "disagree": 0}, "on_each_pair's_order": {"agree": 21, "disagree": 0}}, "DD-PBE0 against HSE06": {"on_each_member's_sign": {"agree": 7, "disagree": 0}, "on_each_pair's_order": {"agree": 21, "disagree": 0}, "mean_difference": -0.113, "mean_absolute_difference_as_percent_of_the_mean_size": 2.1, "mean_absolute_difference_in_changes_between_members_as_percent_of_their_mean_size": 2.5}, "r²SCAN against HSE06": {"on_each_member's_sign": {"agree": 7, "disagree": 0}, "on_each_pair's_order": {"agree": 21, "disagree": 0}, "mean_difference": 0.791, "mean_absolute_difference_as_percent_of_the_mean_size": 13.2, "mean_absolute_difference_in_changes_between_members_as_percent_of_their_mean_size": 14.2}, "PBEsol against HSE06": {"on_each_member's_sign": {"agree": 7, "disagree": 0}, "on_each_pair's_order": {"agree": 21, "disagree": 0}, "mean_difference": 3.64, "mean_absolute_difference_as_percent_of_the_mean_size": 23.7, "mean_absolute_difference_in_changes_between_members_as_percent_of_their_mean_size": 23.4}}}, {"quantity": "the principal hyperfine coupling of ¹⁷O, for the shell and along the axis where it's largest in HSE06, in MHz", "methods_and_checks": ["These are calculated by DFT in VASP, in HSE06, a dielectric-dependent PBE0, r²SCAN and PBEsol, all at HSE06's static structure, with no spin–orbit coupling. Even in the hybrids, a small isotropic part can be off by tens of per cent or more for that reason, as each record's tests on radicals show. Each cell has one k-point. For the same spin density a coupling goes as 1/S. Against measured couplings, HSE06's median error in size was 7% for nuclei other than transition-metal guests' own, which passed our check, and 39% for those, which missed it: d³ and d⁵ ions were too small, and the d⁷ and d⁸ ions of Co, Ni and Cu too large."], "members": [{"member": "Al_Si, S = 1/2", "HSE06": -298.0, "DD-PBE0": -303.0, "r²SCAN": -306.0, "PBEsol": -178.0}, {"member": "B_Si, S = 1/2", "HSE06": -218.0, "DD-PBE0": -220.0, "r²SCAN": -237.0, "PBEsol": -181.0}, {"member": "F_O, S = 1/2", "note": "never the lowest charge", "HSE06": -117.0, "DD-PBE0": -117.0, "r²SCAN": -117.0, "PBEsol": -113.0}, {"member": "H_i, S = 1/2", "note": "never the lowest charge", "HSE06": -107.0, "DD-PBE0": -108.0, "r²SCAN": -115.0, "PBEsol": -98.2}, {"member": "La_Hf, S = 1/2", "HSE06": -170.0, "DD-PBE0": -175.0, "r²SCAN": -151.0, "PBEsol": -105.0}, {"member": "P_Si, S = 1/2", "note": "never the lowest charge", "HSE06": -196.0, "DD-PBE0": -198.0, "r²SCAN": -201.0, "PBEsol": -179.0}, {"member": "Y_Hf, S = 1/2", "HSE06": -276.0, "DD-PBE0": -285.0, "r²SCAN": -231.0, "PBEsol": -132.0}], "agreement": {"margin": 1.0, "all methods": {"on_each_member's_sign": {"agree": 7, "disagree": 0}, "on_each_pair's_order": {"agree": 16, "disagree": 4, "too_close_to_tell": 1}}, "DD-PBE0 against HSE06": {"on_each_member's_sign": {"agree": 7, "disagree": 0}, "on_each_pair's_order": {"agree": 21, "disagree": 0}, "mean_difference": -3.43, "mean_absolute_difference_as_percent_of_the_mean_size": 1.7, "mean_absolute_difference_in_changes_between_members_as_percent_of_their_mean_size": 4.0}, "r²SCAN against HSE06": {"on_each_member's_sign": {"agree": 7, "disagree": 0}, "on_each_pair's_order": {"agree": 20, "disagree": 1}, "mean_difference": 3.43, "mean_absolute_difference_as_percent_of_the_mean_size": 7.5, "mean_absolute_difference_in_changes_between_members_as_percent_of_their_mean_size": 27.1}, "PBEsol against HSE06": {"on_each_member's_sign": {"agree": 7, "disagree": 0}, "on_each_pair's_order": {"agree": 16, "disagree": 4, "too_close_to_tell": 1}, "mean_difference": 56.5, "mean_absolute_difference_as_percent_of_the_mean_size": 28.6, "mean_absolute_difference_in_changes_between_members_as_percent_of_their_mean_size": 73.5}}}, {"quantity": "the principal hyperfine coupling of ²⁹Si, for the shell and along the axis where it's largest in HSE06, in MHz", "methods_and_checks": ["These are calculated by DFT in VASP, in HSE06, a dielectric-dependent PBE0, r²SCAN and PBEsol, all at HSE06's static structure, with no spin–orbit coupling. Even in the hybrids, a small isotropic part can be off by tens of per cent or more for that reason, as each record's tests on radicals show. Each cell has one k-point. For the same spin density a coupling goes as 1/S. Against measured couplings, HSE06's median error in size was 7% for nuclei other than transition-metal guests' own, which passed our check, and 39% for those, which missed it: d³ and d⁵ ions were too small, and the d⁷ and d⁸ ions of Co, Ni and Cu too large."], "members": [{"member": "Al_Si, S = 1/2", "HSE06": 1.59, "DD-PBE0": 1.63, "r²SCAN": 2.06, "PBEsol": 2.14}, {"member": "B_Si, S = 1/2", "HSE06": 1.39, "DD-PBE0": 1.3, "r²SCAN": 1.73, "PBEsol": 1.84}, {"member": "F_O, S = 1/2", "note": "never the lowest charge", "HSE06": -707.0, "DD-PBE0": -709.0, "r²SCAN": -710.0, "PBEsol": -673.0}, {"member": "H_i, S = 1/2", "note": "never the lowest charge", "HSE06": 30.0, "DD-PBE0": 30.4, "r²SCAN": 28.7, "PBEsol": 20.0}, {"member": "La_Hf, S = 1/2", "HSE06": 30.5, "DD-PBE0": 31.7, "r²SCAN": 24.6, "PBEsol": 19.7}, {"member": "P_Si, S = 1/2", "note": "never the lowest charge", "HSE06": -2.33, "DD-PBE0": -2.26, "r²SCAN": -2.54, "PBEsol": -3.09}, {"member": "Y_Hf, S = 1/2", "HSE06": 31.5, "DD-PBE0": 31.9, "r²SCAN": 27.3, "PBEsol": 19.3}], "agreement": {"margin": 1.0, "all methods": {"on_each_member's_sign": {"agree": 7, "disagree": 0}, "on_each_pair's_order": {"agree": 17, "disagree": 2, "too_close_to_tell": 2}}, "DD-PBE0 against HSE06": {"on_each_member's_sign": {"agree": 7, "disagree": 0}, "on_each_pair's_order": {"agree": 18, "disagree": 0, "too_close_to_tell": 3}, "mean_difference": 0.00286, "mean_absolute_difference_as_percent_of_the_mean_size": 0.5, "mean_absolute_difference_in_changes_between_members_as_percent_of_their_mean_size": 0.5}, "r²SCAN against HSE06": {"on_each_member's_sign": {"agree": 7, "disagree": 0}, "on_each_pair's_order": {"agree": 17, "disagree": 1, "too_close_to_tell": 3}, "mean_difference": -1.97, "mean_absolute_difference_as_percent_of_the_mean_size": 1.9, "mean_absolute_difference_in_changes_between_members_as_percent_of_their_mean_size": 1.3}, "PBEsol against HSE06": {"on_each_member's_sign": {"agree": 7, "disagree": 0}, "on_each_pair's_order": {"agree": 17, "disagree": 0, "too_close_to_tell": 4}, "mean_difference": 0.177, "mean_absolute_difference_as_percent_of_the_mean_size": 8.5, "mean_absolute_difference_in_changes_between_members_as_percent_of_their_mean_size": 7.4}}}]}